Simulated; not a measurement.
{"subject": "Segregation of Si to the Σ3 (110) twist boundary of W (bcc)", "series": ["Guests at the Σ3 (110) twist boundary of W (bcc), in which the guest changes", "Si at the grain boundaries of W (bcc), in which the boundary changes", "Si at the Σ3 (110) twist boundary of bcc metals, in which the host changes"], "method": "Plane-wave PAW r²SCAN, at a cutoff of 330 eV, with no spin–orbit coupling, zero-point energy or entropy. The periodic cell has 156 sites and one guest for every 0.85 nm² of the boundary, 9.5 Å from its images. Its size is fixed, and its second boundary, whose atoms are held, is 15.9 Å away. The learned potential PET-MAD proposed forms at the boundary from 64 starts. r²SCAN relaxed 8 of those forms, mostly the likeliest to be lowest. The perfect crystal, in a cell of 128 sites, was searched likewise. The starts had the guest both on sites and in holes, and an atom that it replaces goes to the perfect crystal. The boundary has more symmetry than the whole cell, so some of the forms that were relaxed may be near copies. Only the lowest of any that match is listed. A guest beside a vacancy wasn't tried, and a large one may lie lower there. Relaxations ran to 0.015 eV/Å, looser than the program's default, on 4 k-points with a Gaussian smearing of 0.25 eV. Each energy is a single point on 25 k-points, at a smearing of 0.15 eV, with a search for lower electronic states, extrapolated to no smearing. In those the program solves a few k-points and interpolates to the rest, which isn't its default, and the search's trials take a coarser mesh. The other cells' meshes are about as dense. The other methods are such single points on r²SCAN's lowest structures, scaled to their own volume of W: PBEsol (330 eV, lengths × 0.9952) and RPBE (330 eV, lengths × 1.0091). Neighbours are an element's atoms up to 1.25 times as far as its nearest. A segregation energy is a form's energy less that of the guest's lowest form in the perfect crystal, so a negative one means that the boundary binds it. Whether the guest would dissolve or precipitate isn't tested.", "known_errors": "In our tests on 14 cases in metals, twice the area moved the lowest segregation energy by 0.04 eV on average (6% of the mean size, and at most 0.20 eV), and the change in the work of separation by 0.05 eV on average (5% of the mean size, and at most 0.39 eV). Harder searches on other potentials found a form over 0.05 eV lower, in the bulk or at the boundary, in none of 40 random cases, and on the faces in 1 of 40.", "lab_check": "This sort missed its lab check, of segregation energies in metals. Differences between guests' enthalpies in one metal were off by 0.43 eV, or 139% of their measured size. The median of three of our higher-energy boundaries stood for a polycrystal. Ours is the lowest site's energy at 0 K, while a measurement is made hot, and averages over many sites.", "clean_boundary": {"method": "r²SCAN", "crystal": "bcc", "sigma": 3, "disorientation_deg": 60.0, "energy_J_m2": 0.885, "excess_volume_A": 0.08, "work_of_separation_J_m2": 6.17, "roomiest_hole_radius_A": 1.96, "roomiest_hole_radius_in_the_bulk_A": 1.77, "repeat_in_coincidence_cells": 1, "found_by": "A search of 3,055 trials on interatomic potentials, ranked by the learned PET-MAD, varied the grains' slide, the boundary's number of atoms and its repeat, at the crystal's composition. r²SCAN relaxed the lowest candidates, and this is the lowest of those that ended soundly, or the simplest that ties with it."}, "in_the_perfect_crystal": [{"form": "in place of W", "r²SCAN": {"site_without_the_guest": {"neighbours": "14 W at a mean 2.92 Å", "Voronoi_volume_A3": 15.9}, "guest_to_neighbours_A": {"W": [2.75, 2.75, 2.75, 2.75, 2.75, 2.75, 2.75, 2.75, 3.14, 3.14, 3.14, 3.14, 3.14, 3.14]}, "guest_Voronoi_volume_A3": 15.9, "largest_move_of_the_host_A": 0.03, "guest_Bader_charge_e": -0.4}}], "at_the_boundary": [{"form": "in place of W, 1.1 Å from the plane", "r²SCAN": {"site_without_the_guest": {"neighbours": "13 W at a mean 2.91 Å", "Voronoi_volume_A3": 16.1}, "guest_to_neighbours_A": {"W": [2.66, 2.69, 2.69, 2.7, 2.74, 2.74, 2.8, 2.83, 3.03, 3.08, 3.1, 3.22, 3.27]}, "guest_Voronoi_volume_A3": 15.8, "largest_move_of_the_host_A": 0.11, "guest_Bader_charge_e": -0.44, "segregation_energy_eV": -0.35}}, {"form": "in place of W, 1.3 Å from the plane", "r²SCAN": {"site_without_the_guest": {"neighbours": "13 W at a mean 2.91 Å", "Voronoi_volume_A3": 16.2}, "guest_to_neighbours_A": {"W": [2.65, 2.68, 2.69, 2.7, 2.74, 2.74, 2.8, 2.83, 3.03, 3.08, 3.1, 3.22, 3.28]}, "guest_Voronoi_volume_A3": 15.8, "largest_move_of_the_host_A": 0.12, "guest_Bader_charge_e": -0.44, "segregation_energy_eV": -0.33}}, {"form": "in place of W, 3.3 Å from the plane (the tightest site)", "r²SCAN": {"site_without_the_guest": {"neighbours": "14 W at a mean 2.92 Å", "Voronoi_volume_A3": 15.8}, "guest_to_neighbours_A": {"W": [2.71, 2.71, 2.75, 2.75, 2.75, 2.75, 2.76, 2.76, 3.09, 3.09, 3.14, 3.14, 3.16, 3.16]}, "guest_Voronoi_volume_A3": 15.7, "largest_move_of_the_host_A": 0.05, "guest_Bader_charge_e": -0.38, "segregation_energy_eV": -0.03}}, {"form": "in place of W, 3.3 Å from the plane", "r²SCAN": {"site_without_the_guest": {"neighbours": "14 W at a mean 2.93 Å", "Voronoi_volume_A3": 15.9}, "guest_to_neighbours_A": {"W": [2.71, 2.74, 2.75, 2.75, 2.75, 2.76, 2.76, 2.77, 3.11, 3.13, 3.14, 3.14, 3.16, 3.18]}, "guest_Voronoi_volume_A3": 15.9, "largest_move_of_the_host_A": 0.05, "guest_Bader_charge_e": -0.41, "segregation_energy_eV": 0.05}}, {"form": "in place of W, 3.5 Å from the plane", "r²SCAN": {"site_without_the_guest": {"neighbours": "14 W at a mean 2.93 Å", "Voronoi_volume_A3": 15.9}, "guest_to_neighbours_A": {"W": [2.71, 2.74, 2.75, 2.75, 2.75, 2.75, 2.75, 2.77, 3.11, 3.13, 3.14, 3.15, 3.16, 3.18]}, "guest_Voronoi_volume_A3": 15.9, "largest_move_of_the_host_A": 0.05, "guest_Bader_charge_e": -0.4, "segregation_energy_eV": 0.07}}, {"form": "in place of W, 1.1 Å from the plane", "r²SCAN": {"site_without_the_guest": {"neighbours": "14 W at a mean 2.95 Å", "Voronoi_volume_A3": 16.5}, "guest_to_neighbours_A": {"W": [2.74, 2.74, 2.74, 2.75, 2.75, 2.76, 2.77, 2.77, 3.15, 3.16, 3.18, 3.19, 3.2, 3.22]}, "guest_Voronoi_volume_A3": 16.2, "largest_move_of_the_host_A": 0.05, "guest_Bader_charge_e": -0.4, "segregation_energy_eV": 0.08}}, {"form": "in place of W, 1.2 Å from the plane (the roomiest site)", "r²SCAN": {"site_without_the_guest": {"neighbours": "14 W at a mean 2.95 Å", "Voronoi_volume_A3": 16.5}, "guest_to_neighbours_A": {"W": [2.74, 2.75, 2.75, 2.75, 2.76, 2.76, 2.76, 2.77, 3.15, 3.16, 3.18, 3.18, 3.2, 3.22]}, "guest_Voronoi_volume_A3": 16.2, "largest_move_of_the_host_A": 0.06, "guest_Bader_charge_e": -0.4, "segregation_energy_eV": 0.09}}], "lowest_form": {"segregation_energy_eV": {"r²SCAN": -0.35, "PBEsol": -0.27, "RPBE": -0.31}, "agreement": "The methods agree on the sign. In r²SCAN, PBEsol and RPBE the boundary binds the guest. They span 0.08 eV, or 23% of the largest."}, "cohesion": {"method": "The cell is parted at the weakest cut that was found for the clean boundary (others may be as weak) by 13 Å of vacuum, with a dipole correction, and relaxed. The change in the work of separation is the guest's energy on the faces less that in its lowest form at the boundary (Rice and Wang's measure), so a positive one strengthens it and a negative one embrittles it. This is ideal brittle parting, with no plasticity, and it matters only as far as the guest gathers there. r²SCAN relaxed 2 of the potential's forms on the faces.", "lab_check": "This sort passed its lab check, of the sign of a guest's effect on cohesion in metals. Most of those measurements are loose, and the size of the change is unchecked.", "with_the_guest_in_its_lowest_form_on_or_just_under_either_face": {"form": "in place of W, in the outermost plane of a face", "r²SCAN": {"site_without_the_guest": {"neighbours": "10 W at a mean 2.89 Å"}, "guest_to_neighbours_A": {"W": [2.73, 2.73, 2.74, 2.74, 2.74, 2.74, 3.11, 3.11, 3.16, 3.17]}, "largest_move_of_the_host_A": 0.04, "guest_Bader_charge_e": -0.49, "change_in_work_function_eV": -0.01, "segregation_energy_eV": -1.68}, "change_in_work_of_separation_eV_per_guest": {"r²SCAN": -1.33, "PBEsol": -1.28, "RPBE": -1.24}, "at_this_coverage": {"r²SCAN": {"J_m2": -0.25, "percent_of_the_clean_work": -4.1}}, "agreement": "The methods agree on the sign. In r²SCAN, PBEsol and RPBE it lowers the work of separation of the boundary. They span 0.09 eV, or 7% of the largest."}, "with_the_guest_left_where_that_cut_finds_it": "the same form"}, "structure": {"about": "The lowest form at the boundary, relaxed in r²SCAN, in Å, from the guest outwards. The boundary is normal to z.", "cell": [[7.762, 5.489, 0.0], [-7.762, 5.489, 0.0], [3.881, 0.0, 29.292]], "atoms": "Si 0.00 0.00 0.00; W -1.24 -0.92 2.16; W -2.53 0.90 -0.08; W 1.36 0.91 2.13; W 1.31 0.02 -2.37; W 0.05 -2.74 -0.08; W 0.05 2.74 -0.09; W 2.65 -0.91 -0.16; W -1.25 -0.91 -2.36; W -1.22 1.80 2.11; W 1.34 -1.82 2.10; W -2.50 -1.83 -0.08; W 2.64 1.83 -0.14; W -1.26 1.85 -2.39; W 1.35 -2.73 -2.47; W 1.35 2.78 -2.46; W 0.06 0.00 4.37; W -3.83 0.00 2.12; W -1.23 -3.67 2.14; W -2.52 3.64 -0.08; W 1.35 3.66 2.12; W 3.94 0.00 2.13; W -1.25 -3.65 -2.39; W -3.85 0.91 -2.46; W 3.91 0.91 -2.46; W 0.04 0.92 -4.65; W -3.85 -1.84 -2.46; W 3.91 -1.83 -2.45; W 0.04 -1.82 -4.66; W -2.54 0.91 4.37; W 0.06 2.74 4.36; W 0.06 -2.75 4.37; W 2.65 -0.92 4.36; W -5.12 -0.91 -0.16; W 1.35 -4.58 2.12; W 3.93 -2.75 2.13; W 3.94 2.75 2.13; W -2.54 0.01 -4.66; W 5.24 0.90 -0.09; W -1.25 4.58 -2.39; W -2.54 -1.84 4.37; W 2.64 1.83 4.36; W 2.62 -0.91 -4.67; W -5.13 1.83 -0.16; W 2.62 1.83 -4.67; W 0.04 3.67 -4.67; W -2.54 -2.73 -4.66; W -2.54 2.75 -4.66; W 2.64 -3.65 4.35; W 0.04 -4.57 -4.67; W -5.12 -0.92 4.36; W -1.24 -0.92 6.61; W 1.35 0.91 6.61; W -6.41 0.02 -2.47; W 5.23 0.91 4.36; W 6.52 -0.92 2.14; W -1.24 1.83 6.61; W 1.35 -1.83 6.61; W 5.22 0.01 -4.67; W -5.13 -0.91 -4.69; W 1.33 0.01 -6.90; W 5.24 -1.84 4.36; W -1.25 -0.91 -6.90; W -5.13 1.83 -4.69; W -1.25 1.83 -6.90; W 1.34 -2.74 -6.90; W 1.33 2.75 -6.91; W -3.83 0.00 6.60; W -1.24 -3.66 6.61; W 1.35 3.65 6.61; W 3.94 0.00 6.60; W -7.72 0.01 -0.09; W -1.25 -3.65 -6.90; W -3.83 0.92 -6.91; W 3.92 0.92 -6.90; W -3.84 -1.83 -6.90; W 3.93 -1.82 -6.91; W 1.35 -4.58 6.61; W 3.94 -2.74 6.61; W 3.94 2.74 6.61; W -1.25 4.58 -6.90; W 0.05 0.00 8.85; W 7.82 0.00 4.36; W 0.04 0.92 -9.15; W -2.53 0.91 8.85; W 0.05 2.74 8.85; W 2.64 -0.92 8.84; W 0.05 -2.75 8.85; W 0.04 -1.82 -9.15; W 6.52 -0.92 6.61; W -2.53 -1.83 8.85; W 2.64 1.83 8.84; W -6.43 0.01 -6.91; W -2.54 0.00 -9.15; W 2.63 -0.91 -9.14; W 2.63 1.83 -9.15; W 0.04 3.66 -9.15; W -2.54 -2.74 -9.15; W -2.54 2.75 -9.15; W 2.64 -3.66 8.83; W 0.04 -4.57 -9.15; W -5.12 -0.91 8.84; W 5.23 0.91 8.85; W 5.23 -1.83 8.85; W -5.13 -0.91 -9.15; W 5.22 0.00 -9.15; W -5.13 1.83 -9.15; W 1.35 0.90 11.07; W -1.24 -0.91 11.14; W 1.35 -1.84 11.07; W -1.24 1.83 11.14; W 1.34 0.00 -11.39; W -1.25 -0.91 -11.39; W -1.25 1.83 -11.39; W -3.84 0.01 11.07; W 1.35 3.65 11.07; W 3.92 0.01 11.07; W 1.34 -2.74 -11.39; W 1.34 2.75 -11.39; W 7.81 0.00 8.85; W -1.25 -3.66 -11.39; W -3.83 0.92 -11.39; W 1.35 -4.58 11.07; W 3.92 -2.73 11.07; W 3.92 2.76 11.07; W 3.93 0.92 -11.39; W -3.83 -1.83 -11.39; W -1.25 4.58 -11.39; W -3.83 3.66 -11.39; W 6.52 -0.91 11.14; W 6.52 1.83 11.14; W -6.42 0.00 -11.39; W 0.04 0.90 13.45; W 0.04 -1.84 13.45; W 0.05 0.92 -13.63; W 2.64 -0.91 13.38; W -2.53 0.01 13.45; W 0.05 -1.83 -13.63; W 2.64 1.83 13.38; W -2.54 0.00 -13.63; W 2.64 -0.91 -13.61; W 0.04 3.65 13.45; W 2.64 1.83 -13.61; W 0.05 3.66 -13.63; W 2.64 -3.66 13.38; W -2.54 -2.74 -13.63; W -2.54 2.75 -13.63; W 2.64 4.57 13.38; W 5.24 0.01 13.45; W -5.13 -0.91 -13.61; W 5.23 0.00 -13.63; W -5.13 1.83 -13.61; W 5.24 -2.73 13.45; W 5.24 2.76 13.45; W 7.80 0.90 13.45; W -7.72 0.92 -13.63"}, "run_times": ["relaxations with the learned potential PET-MAD, which propose the guest's sites, 3 runs (128 to 156 atoms): 114 to 248 s each on 16 vCPUs (AMD EPYC, Intel Xeon).", "r²SCAN relaxation, 19 runs (128 to 157 atoms): 111 to 761 s each on 8 vCPUs (AMD EPYC, AMD EPYC 9755, Intel Xeon).", "r²SCAN single point, with a search for lower electronic states, in the DFT code (128 atoms): 31 s on one H200.", "r²SCAN single point, with a search for lower electronic states, in the DFT code, 9 runs (128 to 156 atoms): 715 to 2,351 s each on 16 vCPUs (AMD EPYC, Intel Xeon, Intel Xeon 6975P-C).", "PBEsol stresses of the perfect crystal, for its lattice, in the DFT code (1 atoms): 4 s on 16 vCPUs (AMD EPYC).", "PBEsol single point, with a search for lower electronic states, in the DFT code (128 atoms): 212 s on 16 vCPUs (Intel Xeon).", "PBEsol single point, with a search for lower electronic states, in the DFT code (128 atoms): 14 s on one H200.", "RPBE stresses of the perfect crystal, for its lattice, in the DFT code (1 atoms): 5 s on 16 vCPUs (AMD EPYC).", "RPBE single point, with a search for lower electronic states, in the DFT code (128 atoms): 123 s on 16 vCPUs (Intel Xeon).", "RPBE single point, with a search for lower electronic states, in the DFT code (128 atoms): 12 s on one H200.", "PBEsol single point, with a search for lower electronic states, in the DFT code, 4 runs (156 atoms): 26 to 47 s each on one H100.", "RPBE single point, with a search for lower electronic states, in the DFT code, 4 runs (156 atoms): 25 to 41 s each on one H100.", "r²SCAN single point, with a search for lower electronic states, in the DFT code, 2 runs (156 atoms): 66 to 73 s each on one H100."]}